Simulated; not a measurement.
{"formula": "RaCeAgSe3", "space_group": "Cmcm", "property": "orbital make-up of the electronic states", "method": {"name": "r²SCAN+rVV10, with Löwdin's projections of the states", "program": "our DFT code", "known_error": "In our tests on 61 crystals, our DFT code and VASP agreed within 0.05 eV on a centre and 1 point on a share nine times in ten, but another choice of orbitals often changes a share by 10 to 60% of itself, and typically moves a centre by 0.1 eV, or by 0.3 for an early metal's d and 0.7 for a metal's p."}, "notes": ["Our DFT code projects the states on free atoms' orbitals, made orthogonal by Löwdin's method, and our own script averages over energy, so counts and shares are approximate.", "A shell's centre is the mean energy of the middle 80% of its filled states, over all its element's atoms, and its marks are the means around their 10% and 90% points. Its count includes its share of the bonds, so a formally empty shell has one too.", "Energies are from the valence-band top, and states are counted down to −12 eV, or −17 for Ce 5d and Se 4p. A shell may have gaps between its marks, so its centre is a mean and needn't be a level. Weight in a distant band can pull a mark far out, and the centre too.", "The shares of the highest filled and the lowest empty state are means over any states that are degenerate with them. Those within 0.3 eV can differ, since a flatter band nearby can outweigh that state.", "The rest of the states lies in shells that aren't named, such as most elements' outer s, or in no orbital, as between the atoms. Most metals' empty p shells aren't projected on, so their neighbours' counts and shares take in part of that weight.", "The empty d shell of Ra is projected on for the shares, and not for the counts.", "The d shells of Ra and Ce are wide enough to take in part of the neighbours' states, so their weight in the filled states can be too high.", "These states are calculated without spin–orbit coupling, which would split Ce 4f and Se 4p.", "The remaining notes are on the crystal's structure and ground state.", "Nearly all the compounds of Ra from which the hull is built are copies of like elements' compounds, so a missing competing phase is likelier than usual.", "r²SCAN leaves the 4f electron of trivalent Ce at the Fermi level, which can make an insulator a metal. A partly filled 4f shell has several states in r²SCAN, and a calculation can end in one that is up to 0.1 eV per atom above the lowest.", "r²SCAN+rVV10 can choose the wrong magnetic order, or give one to a crystal that really has none."], "caution": "The crystal's structure or ground state is in some doubt; see the notes after the results.", "values": {"filled_shells": {"Ag 4d": {"electrons_per_atom": 9.8, "centre_eV": -4.72, "lower_mark_eV": -5.3, "upper_mark_eV": -2.5}, "Ce 5d": {"electrons_per_atom": 1.8, "centre_eV": null, "lower_mark_eV": null, "upper_mark_eV": -2.0}, "Ce 4f": {"electrons_per_atom": 1.3, "centre_eV": -0.22, "lower_mark_eV": -2.0, "upper_mark_eV": 0.0}, "Se 4p": {"electrons_per_atom": 4.9, "centre_eV": -2.89, "lower_mark_eV": -4.9, "upper_mark_eV": -1.6}}, "shares_within_0.3_eV_of_the_valence_band_top_percent": {"Ce 4f": 99}, "shares_within_0.3_eV_of_the_conduction_band_bottom_percent": {"Ce 4f": 88, "Ce 5d": 4, "Ra 6d": 3, "Se 4p": 2, "the rest": 2}, "shares_of_the_highest_filled_state_percent": {"Ce 4f": 99}, "shares_of_the_lowest_empty_state_percent": {"Ce 5d": 50, "Ra 6d": 36, "Se 4p": 4, "Ag 4d": 3, "the rest": 6}}, "structure": {"cell": {"a": 4.397, "b": 14.412, "c": 11.019}, "sites": [["Ag", "4c", 0, 0.469, 0.25], ["Ra", "4c", 0, 0.7484, 0.25], ["Ce", "4a", 0, 0, 0], ["Se", "4c", 0, 0.0755, 0.25], ["Se", "8f", 0, 0.363, 0.0552]], "relaxed_in": "r²SCAN+rVV10", "starting_structure": "a guess, made by putting other elements into another crystal's structure, with its cell estimated from like compounds, by learned potentials and a fit to DFT's volumes"}, "ground_state": {"method": "r²SCAN+rVV10", "program": "our DFT code", "energy_above_hull_meV_per_atom": 0, "magnetic_order": "antiferromagnetic", "kind_of_order_is_decided_in_this_method": false}, "notes_on_the_results": {"notes": ["Part of Ce 5d lies far down, among the s bands, which pull its lower mark down to −11.8 eV, and can pull its centre too, which comes out at −3.96 eV, so neither is given as a value.", "The remaining notes are on the crystal's structure and ground state.", "The magnetic order is undecided, since the states that were compared may fill their orbitals differently.", "Beside the open 4f shell of trivalent Ce, the gap in r²SCAN+rVV10 usually opens at the 4f levels, and one of this size was typically a third of HSE06's in our tests."]}, "run_times": {"this_property": ["Our DFT code, r²SCAN+rVV10 single point with density of states, 2 runs (24 atoms, 48 k-points, 280-point k-mesh for the density of states, spin-polarised): 18 to 19 min each on 16 vCPUs (Intel Xeon).", "Of these, the runs added for the analysis of the shells (methods run: r²SCAN+rVV10) used 5.0 vCPU-hours.", "Of these, the runs added for the analysis of the band edges (methods run: r²SCAN+rVV10) used 4.8 vCPU-hours.", "A calculation may also rest on runs that weren't added for it."]}}